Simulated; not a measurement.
{"property": "segregation of a dopant, solute or vacancy to a planar fault", "host": "SiC", "host_structure": "4H", "fault": "double Shockley stacking fault (6,2) on (0 0 0 1)", "guest": "interstitial Cu, at a charge of +1", "series": ["Interstitials at the double Shockley stacking fault (6,2) on (0 0 0 1) in 4H-SiC"], "definition": "A segregation energy is that of the cell with the guest at a site, less that with it at the reference, 14.8 Å from the fault's middle. A negative one means that the fault binds the guest. The fault's numbers are Zhdanov's, counted towards the Si face. The cell has a uniform background of opposite charge, and no free carriers. The record is for this charge alone, which needn't be the stable one. The fault is polar: in r²SCAN an electron's potential energy steps by −0.258 eV across it, as the height rises towards the cation face. So a positive guest lies 0.258 eV higher anywhere above the fault, until free carriers screen the step. Its energies are shifted to count from the crystal on the other side, with the repeated cell's own field taken out. Every method takes r²SCAN's step, so they agree more than they otherwise would. ", "method": "r²SCAN in VASP 6.6.1, with plane waves and PAW, in a fixed periodic cell of 288 sites, in which the faults lie 30 Å apart and the guest 10.7 Å from its images. The learned potential PET-MAD, which knows no charge, relaxed 37 starts, in the empty spheres and bonds near the fault and far from it. r²SCAN relaxed every atom from 28 starts, among them the potential's lowest forms, shaken and without symmetry. It took the PAW files C, Si and Cu, and our own optimiser moved the atoms. Any Bader charges are critic2's, on VASP's grid, and any moments are within the PAW spheres. The plane waves had a cutoff of 500 eV, with Gaussian smearing of 0.01 eV, and energies are taken to zero width. The k-mesh was 2×2×1, shifted off Γ. Each final structure was run with and without spin, unless it had closed shells and a gap of over 0.4 eV, and the lower state kept. HSE06 and PBEsol repeated the main sites as single points on r²SCAN's structures, at 500 and 500 eV. The structures were scaled by 1.001 for PBEsol, which brings the pure host to that functional's own volume. HSE06 began from r²SCAN's spin, at the one k-point (¼, ¼, ¼) and with a coarser grid for the orbitals, and its energies add r²SCAN's change from those to its own mesh and grid. There is no spin–orbit coupling, and no vibration or temperature. Neighbours are listed out to 2.30 Å, or to 1.22 times the nearest one's distance if that is more. The clean fault's and the perfect crystal's values are from smaller cells, with their own meshes and cutoffs. VASP's warning BRMIX is harmless where it comes from starting a charged cell with neutral atoms' densities.", "known_errors": "No segregation energy has been checked against a measurement. Wider or longer cells moved ten guests' energies by 0.003 eV (3%) on average, and at most by 0.019. A search with about three times the starts, and harder shakes, changed one of 32 cases drawn at random by over 0.01 eV: an interstitial H, by 0.08. None of those guests had a lone pair. Any checks and tests that are quoted were made in another program, our DFT code, on like cells. On 33 cases in semiconductors, the two programs' segregation energies differed on average by 0.005 eV (2%) in r²SCAN and 0.004 (2%) in HSE06, and at most by 0.04 of 1.5 eV.", "segregation_energy_on_the_lowest_site_found_near_the_fault's_middle_eV": {"r2SCAN": 0.009, "HSE06": 0.006, "PBEsol": 0.006}, "agreement": "Every method is within 0.01 of zero.", "sites": [{"height_ang": -0.29, "segregation_energy_eV": {"r2SCAN": 1.724}, "r2SCAN": {"neighbours_ang": "1 Si at 2.074, 3 Si at 2.086, 3 C at 2.201, 3 C at 2.231", "bader_charge_e": 0.2, "gap_on_a_mesh_that_misses_the_band_edges_eV": 1.92}}, {"height_ang": 0.3, "segregation_energy_eV": {"r2SCAN": 0.114}, "r2SCAN": {"neighbours_ang": "4 C at 1.966, 3 Si at 2.296, 3 Si at 2.303", "bader_charge_e": 0.3, "gap_on_a_mesh_that_misses_the_band_edges_eV": 2.0}}, {"height_ang": -2.21, "segregation_energy_eV": {"r2SCAN": 0.051, "HSE06": 0.052, "PBEsol": 0.048}, "r2SCAN": {"neighbours_ang": "4 C at 1.967, 3 Si at 2.297, 3 Si at 2.302", "bader_charge_e": 0.3, "gap_on_a_mesh_that_misses_the_band_edges_eV": 2.05}}, {"height_ang": 2.22, "segregation_energy_eV": {"r2SCAN": 1.791}, "r2SCAN": {"neighbours_ang": "1 Si at 2.076, 3 Si at 2.085, 3 C at 2.204, 3 C at 2.228", "bader_charge_e": 0.2, "gap_on_a_mesh_that_misses_the_band_edges_eV": 1.88}}, {"height_ang": -2.8, "segregation_energy_eV": {"r2SCAN": 1.653}, "r2SCAN": {"neighbours_ang": "1 Si at 2.072, 3 Si at 2.087, 3 C at 2.198, 3 C at 2.233", "bader_charge_e": 0.2, "gap_on_a_mesh_that_misses_the_band_edges_eV": 2.0}}, {"height_ang": 2.81, "segregation_energy_eV": {"r2SCAN": 0.181}, "r2SCAN": {"neighbours_ang": "4 C at 1.967, 3 Si at 2.295, 3 Si at 2.305", "bader_charge_e": 0.3, "gap_on_a_mesh_that_misses_the_band_edges_eV": 1.98}}, {"height_ang": -4.71, "segregation_energy_eV": {"r2SCAN": 0.009, "HSE06": 0.006, "PBEsol": 0.006}, "r2SCAN": {"neighbours_ang": "3 C at 1.962, 1 C at 1.977, 3 Si at 2.293, 3 Si at 2.305", "bader_charge_e": 0.3, "gap_on_a_mesh_that_misses_the_band_edges_eV": 2.14}}, {"height_ang": 4.74, "segregation_energy_eV": {"r2SCAN": 1.831}, "r2SCAN": {"neighbours_ang": "1 Si at 2.077, 3 Si at 2.087, 3 C at 2.200, 3 C at 2.230", "bader_charge_e": 0.2, "gap_on_a_mesh_that_misses_the_band_edges_eV": 1.91}}, {"height_ang": -12.24, "segregation_energy_eV": {"r2SCAN": 0.32}, "r2SCAN": {"neighbours_ang": "3 C at 1.953, 3 Si at 2.286, 3 Si at 2.303", "bader_charge_e": 0.3, "gap_on_a_mesh_that_misses_the_band_edges_eV": 2.41}}, {"height_ang": 12.93, "segregation_energy_eV": {"r2SCAN": 0.578}, "r2SCAN": {"neighbours_ang": "3 C at 1.953, 3 Si at 2.286, 3 Si at 2.302", "bader_charge_e": 0.3, "gap_on_a_mesh_that_misses_the_band_edges_eV": 2.3}}, {"height_ang": -14.78, "role": "the reference", "stands_at_eV": 0.0, "r2SCAN": {"neighbours_ang": "3 C at 1.963, 1 C at 1.973, 3 Si at 2.298, 3 Si at 2.302", "bader_charge_e": 0.3, "gap_on_a_mesh_that_misses_the_band_edges_eV": 2.38}}, {"height_ang": 14.83, "segregation_energy_eV": {"r2SCAN": 1.87}, "r2SCAN": {"neighbours_ang": "1 Si at 2.067, 3 Si at 2.090, 3 C at 2.190, 3 C at 2.240", "bader_charge_e": 0.2, "gap_on_a_mesh_that_misses_the_band_edges_eV": 2.37}}], "clean_fault_r2SCAN": {"energy_mJ_per_m2": -1.0, "expansion_along_the_normal_ang": -0.014, "volume_for_each_site_ang3": 10.31}, "perfect_crystal_r2SCAN": {"space_group": "P6_3mc (186)", "unstrained_cell_to_which_the_indices_refer": {"a_ang": 3.076, "b_ang": 3.076, "c_ang": 10.071, "alpha": 90.0, "beta": 90.0, "gamma": 120.0}, "bulk_modulus_at_fixed_shape_and_sites_GPa": 228, "unstrained_gap_on_its_own_denser_mesh_eV": 2.61}, "structures_r2SCAN": {"about": "The atoms are those nearest the guest, in Å from it, with z along the fault's normal.", "cell_ang": [[9.228, -5.328, 0.0], [0.0, 10.655, 0.0], [-1.538, 0.888, 30.199]], "at_a_height_of_-4.71_ang": ["Cu 0.000 0.000 0.000", "C -1.605 0.927 0.644", "C 1.605 0.927 0.644", "C -0.001 -1.854 0.644", "C -0.001 0.000 -1.977", "Si -1.623 -0.937 1.321", "Si 0.000 1.874 1.321", "Si 1.623 -0.937 1.322", "Si 1.619 0.936 -1.347", "Si -0.001 -1.870 -1.347", "Si -1.621 0.936 -1.347"], "at_the_reference": ["Cu 0.000 0.000 0.000", "C -1.603 0.927 0.650", "C 0.002 -1.852 0.650", "C 1.605 0.926 0.649", "C 0.002 0.001 -1.973", "Si -1.621 -0.935 1.332", "Si 0.001 1.874 1.332", "Si 1.623 -0.936 1.332", "Si -1.619 0.936 -1.342", "Si 0.002 -1.870 -1.342", "Si 1.621 0.936 -1.342"]}, "run_times": ["r²SCAN relaxation of the perfect crystal, in VASP (8 atoms): 614 s on 16 vCPUs (AMD EPYC).", "r²SCAN relaxation of a fault, with single points of it and of the perfect crystal, in VASP, 2 runs (24 to 40 atoms): 540 to 1,242 s each on 32 vCPUs (AMD EPYC).", "a search of a guest's sites and forms on the learned potential PET-MAD (288 atoms): 464 s on 16 vCPUs (AMD EPYC).", "r²SCAN runs of the wide cell without a guest, in VASP, 2 runs (288 atoms): 867 to 5,371 s each on 32 vCPUs (AMD EPYC, Intel Xeon).", "r²SCAN relaxation and single point of a guest at one site, in VASP, 28 runs (289 atoms): 4,555 to 10,280 s each on 32 vCPUs (AMD EPYC, Intel Xeon).", "HSE06 single points on r²SCAN's structures, in VASP, 3 runs (289 atoms): 3,045 to 4,121 s each on 32 vCPUs (AMD EPYC, Intel Xeon).", "PBEsol search for the perfect crystal's volume, in VASP (8 atoms): 41 s on 16 vCPUs (AMD EPYC).", "PBEsol single points on r²SCAN's structures, in VASP, 3 runs (289 atoms): 647 to 875 s each on 32 vCPUs (AMD EPYC, Intel Xeon)."]}